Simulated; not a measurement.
{"formula": "In7Se10", "space_group": "R32", "property": "orbital make-up of the electronic states", "method": {"name": "r²SCAN+rVV10, with Löwdin's projections of the states", "program": "our DFT code", "known_error": "In our tests on 61 crystals, our DFT code and VASP agreed within 0.05 eV on a centre and 1 point on a share nine times in ten, but another choice of orbitals often changes a share by 10 to 60% of itself, and typically moves a centre by 0.1 eV, or by 0.3 for an early metal's d and 0.7 for a metal's p."}, "notes": ["Our DFT code projects the states on free atoms' orbitals, made orthogonal by Löwdin's method, and our own script averages over energy, so counts and shares are approximate.", "A shell's centre is the mean energy of the middle 80% of its filled states, over all its element's atoms, and its marks are the means around their 10% and 90% points. Its count includes its share of the bonds, so a formally empty shell has one too.", "Energies are from the valence-band top, and states are counted down to −17 eV. A shell may have gaps between its marks, so its centre is a mean and needn't be a level. Weight in a distant band can pull a mark far out, and the centre too.", "The shares of the highest filled and the lowest empty state are means over any states that are degenerate with them. Those within 0.3 eV can differ, since a flatter band nearby can outweigh that state.", "The rest of the states lies in shells that aren't named, such as most elements' outer s, or in no orbital, as between the atoms.", "These states are calculated without spin–orbit coupling, which would split In 5p and Se 4p.", "The remaining notes are on the crystal's structure and ground state.", "The gap in r²SCAN+rVV10 is typically 20 to 30% too narrow, by our tests."], "structure": {"cell": {"a": 13.913, "c": 17.938}, "sites": [["In", "6c", 0, 0, 0.0766], ["In", "18f", -0.0008, 0.5753, 0.7485], ["In", "18f", 0.0881, 0.8915, 0.2708], ["Se", "6c", 0, 0, 0.3336], ["Se", "9d", 0.3984, 0, 0], ["Se", "9e", 0.8357, 0, 0.5], ["Se", "18f", 0.031, 0.5689, 0.3966], ["Se", "18f", 0.0448, 0.1936, 0.132]], "relaxed_in": "r²SCAN+rVV10", "starting_structure": "a guess, made by putting other elements into another crystal's structure, and relaxing or resizing it with learned potentials"}, "values": {"filled_shells": {"In 5s": {"electrons_per_atom": 1.0, "centre_eV": -5.74, "lower_mark_eV": -11.7, "upper_mark_eV": -3.4}, "In 5p": {"electrons_per_atom": 1.6, "centre_eV": null, "lower_mark_eV": null, "upper_mark_eV": -1.3}, "Se 4p": {"electrons_per_atom": 4.5, "centre_eV": -2.23, "lower_mark_eV": -5.1, "upper_mark_eV": -0.6}}, "shares_within_0.3_eV_of_the_valence_band_top_percent": {"Se 4p": 94, "In 5p": 3, "In 5s": 1, "the rest": 2}, "shares_within_0.3_eV_of_the_conduction_band_bottom_percent": {"In 5s": 43, "Se 4p": 37, "In 5p": 6, "the rest": 14}, "shares_of_the_highest_filled_state_percent": {"Se 4p": 95, "In 5p": 3, "In 5s": 1, "the rest": 2}, "shares_of_the_lowest_empty_state_percent": {"In 5s": 46, "Se 4p": 34, "In 5p": 5, "the rest": 15}}, "ground_state": {"method": "r²SCAN+rVV10", "program": "our DFT code", "energy_above_hull_meV_per_atom": 10, "magnetic_order": "none"}, "notes_on_the_results": {"notes": ["Part of In 5p lies far down, among the s bands, which pull its lower mark down to −12.7 eV, and can pull its centre too, which comes out at −4.91 eV, so neither is given as a value."]}, "run_times": {"this_property": ["Our DFT code, r²SCAN+rVV10 single point with density of states (34 atoms, 3×3×3 k-mesh, 6×6×6 k-mesh for the density of states): 4.0 min on 16 vCPUs (AMD EPYC)."]}}